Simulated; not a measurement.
{"film": "amorphous In–Ga–Zn oxide (In:Ga:Zn = 1:2:1)", "defect": "an oxygen vacancy", "series": "Oxygen vacancies in amorphous In–Ga–Zn oxide (In:Ga:Zn = 1:2:1), from site to site", "method": "Plane-wave PAW DFT in our DFT code, at the one k-point (¼, ¼, ¼) and at the film's own fixed lattice. r²SCAN found the structures, with the middle of a smooth cutoff at 330 eV in the searches and then at 540 eV. HSE06, DD-PBE0 and HISS are single points at those structures, at 510 eV. DD-PBE0 has 1/ε∞ = 0.287 of exact exchange, by the film's calculated ε∞, and HISS is a double range-separated hybrid. An even number of electrons was relaxed without spin, and then tested for a lower magnetic state in r²SCAN, but in the hybrids only at saddles with a narrow gap. \"HSE06, relaxed\" is no single point, but has each structure converged again in HSE06. At each charge DFT relaxed starting structures about the site, and for a full shell that stayed there a learned potential proposed more. The lowest form at the site was taken, which needn't be the lowest in the cell. Where hops were searched, it then settled, step by step, into any lower minimum that it reaches with its electrons kept, either over less than 0.2 eV or, if that minimum is no hop away, by a way no higher than its lowest hop. Values are for the settled form unless they say otherwise. A vacancy lies at that O site of the perfect film which is left over when all O are matched to those by the least movement, so it can move while trapped electrons stay on some of the same metals. An ionised one often settles at another site, and its main level then includes that move. Annealing, which wasn't done, would let an ionised one find lower sites and the glass close up further about it, and so raise its levels. A hop moves an O or H by over 1.5 Å to another site, or changes what an H is bonded to. It keeps any trapped electrons at every minimum and saddle on its way, and in r²SCAN has a barrier back of at least 0.15 eV. Its barrier is r²SCAN's highest saddle over the start, with no zero-point energy or correction for images. Where it has several, those within 0.1 eV of that one were tested too, and some lower ones, as where its prefactor is large. Its rate adds the waiting time over any of them that lengthens the wait by a quarter or more in some method. An untested one may still be the slowest. A rate is along that one way, and counts no time in any minimum but the start. A hop's end may fall further. A single hop may be undone, so these aren't the activation energies of diffusion. Climbing-image nudged elastic bands (NEBs) ran towards the likeliest neighbouring minima. A saddle was sought at each hump, and any that converged was relaxed down both sides, until saddles, or NEBs with no hump, joined the two ends, or a few rounds had run. The lowest hops found are given, with each sort of end in turn. Rates are from harmonic transition-state theory with quantum modes and no thermal expansion, times Skodje and Truhlar's tunnelling factor for a parabolic barrier. A prefactor is one saddle's rate divided by exp(−barrier/kT), so it includes the zero-point energy, which the barrier leaves out. Every method's rate has r²SCAN's prefactor, in which any other mode within 15 cm⁻¹ of zero counts as 15. The modes are the whole cell's, at the lower cutoff. Structures and charges are r²SCAN's. In, Ga and Zn count as bonded to O within 2.65, 2.35 and 2.5 Å, and to H within 2.45, 2.2 and 2.25. A bond to O is broken or made if it passes that by 0.15 Å on both sides. Coordinates are in Å from the O, the vacant site, the H or the middle of two H.", "film's_making": "The film is modelled by 8 cubic, periodic and stoichiometric cells of 171 atoms, with no surface and no hydrogen of their own. A learned potential cooled each from a melt, at 10 K/ps from 1,900 to 700 K, at no pressure. r²SCAN relaxed the cells to zero pressure, though a cube keeps a shear stress of about 1 GPa, and aged them: it put a vacancy (neutral, and +2) or a proton at each O, or a hydride beside each metal atom, relaxed, undid that and relaxed again, and kept any form that was over 0.04 eV lower with no O–O or metal–metal bond. A wider search can still find lower ones. A sputtered or ALD film isn't made so, and its structure may differ.", "known_errors": "At 34 sites r²SCAN's search was repeated with twice the effort and another seed. Of their 50 lowest barriers, 37 stayed within 0.05 eV. The rest moved by a median of 24%, and three several-fold, mostly as the defect began in another form. At the full cutoff and with opposite finite differences, 12 hops' r²SCAN prefactors moved by 0.08 of a decade (root mean square; 20%), but the harmonic approximation itself wasn't tested. Converged again in cells eight times as large, in r²SCAN at the lower cutoff, 61 barriers moved by 0.10 eV (root mean square; 12% of their mean), and most where the defect rearranges the film widely. Nine more had saddles whose filled level lay over r²SCAN's conduction edge or within 0.3 eV of it, and at least four of those ionised. Even with their electrons kept at the defect, the nine fell by 25% on average (17% in HSE06 at those structures), and two by over 75%. At the same structures, 31 r²SCAN barriers differed in VASP by 0.05 eV (root mean square; 6%). Against the RPA at the same structures, 36 barriers of defects with H were on average 12% lower in r²SCAN, and 7 to 8% in HSE06 and DD-PBE0, while HISS's scattered by 12%. For 24 of bare vacancies, the root mean square difference was 5% in HSE06 and DD-PBE0, 10% in r²SCAN and 14% in HISS. ", "lab_check": "We found no measured barrier or rate that is known to be this defect's, so these values are unchecked. Models of films' anneals and transistors' drift that were built on like calculations have missed their tests against measurements.", "cell": {"atoms": "In18 Ga36 Zn18 O99", "side_Å": 12.93, "film's_density_g/cm³": 5.66}, "site": "cell 8, site 91 (InZn2), an O that was chosen at random, apart from its cell's others", "charges": [{"charge": "+2", "start": {"vacant_O_site_in_the_perfect_film": {"its_metals_(and_how_many_O_each_has)": "Zn at 1.87 Å (4 O), Zn at 1.91 Å (4 O), In at 1.99 Å (5 O)", "Bader_charge_e": -1.25, "electron's_potential_energy_over_the_mean_at_O_eV": 0.3}}, "search": "13 relaxations at neighbouring places, 30 NEBs and 23 saddles", "hops": [{"hop": "the vacancy moves", "saddles_on_the_way": 1, "at_the_highest": "a rearrangement on the way", "film's_change": {"furthest_move": "O by 1.77 Å", "move_over_0.5_Å": "5 O and 3 Zn", "bonds_broken": "2 In–O and 3 Zn–O", "bonds_made": "1 In–O and 4 Zn–O"}, "saddle": {"its_unstable_mode_moves_most": "O", "moving_O's_metals": "Ga at 1.81 Å (4 O), In at 2.07 Å (6 O)", "atoms_within_3.5_Å_of_the_moving_O_xyz": "O 0.00 0.00 0.00; Ga 0.24 -1.66 -0.70; In 1.03 0.82 1.60; Zn -1.55 -0.51 1.95; O 2.76 1.00 0.23; In 2.03 1.34 -1.67; O -0.82 1.17 2.65; O 1.82 -2.40 -0.03; O -1.26 -2.71 -0.47; O 0.28 -1.52 -2.62; O 0.26 2.96 0.89; O -2.53 1.89 0.27; O -0.83 -2.22 2.11; O 1.42 -0.84 2.89", "imaginary_wavenumber_cm⁻¹": 134}, "end": {"metals_about_the_emptied_site": "In2Ga2"}, "end_over_the_start_eV": {"r²SCAN": -0.2, "HSE06": -0.31, "DD-PBE0": -0.31, "HISS": -0.31, "HSE06, relaxed": -0.31}, "barrier_eV": {"r²SCAN": 0.29, "HSE06": 0.28, "DD-PBE0": 0.28, "HISS": 0.3, "HSE06, relaxed": 0.27}, "barrier's_range_across_methods": {"eV": 0.03, "percent_of_their_mean": 11}, "zero-point_change_eV": -0.02, "rates": {"100 °C": {"prefactor_THz": 16.0, "log10_of_the_rate_per_second": {"r²SCAN": 9.2, "HSE06": 9.4, "DD-PBE0": 9.4, "HISS": 9.1, "HSE06, relaxed": 9.5}, "range_in_decades": 0.4}, "250 °C": {"prefactor_THz": 15.0, "log10_of_the_rate_per_second": {"r²SCAN": 10.3, "HSE06": 10.5, "DD-PBE0": 10.4, "HISS": 10.2, "HSE06, relaxed": 10.5}, "range_in_decades": 0.3}, "400 °C": {"prefactor_THz": 15.0, "log10_of_the_rate_per_second": {"r²SCAN": 11.0, "HSE06": 11.1, "DD-PBE0": 11.1, "HISS": 10.9, "HSE06, relaxed": 11.1}, "range_in_decades": 0.2}}}, {"hop": "the vacancy moves", "saddles_on_the_way": 1, "film's_change": {"furthest_move": "O by 1.83 Å", "move_over_0.5_Å": "4 O, 2 Zn and 1 Ga", "bonds_broken": "1 In–O, 2 Ga–O and 3 Zn–O", "bonds_made": "1 Ga–O and 4 Zn–O"}, "saddle": {"its_unstable_mode_moves_most": "O", "moving_O's_metals": "Zn at 1.84 Å (4 O), In at 1.98 Å (5 O)", "atoms_within_3.5_Å_of_the_moving_O_xyz": "O 0.00 0.00 0.00; Zn -1.83 -0.10 -0.07; In 1.26 -0.83 1.28; O -1.69 0.36 -2.28; O 1.74 2.19 -0.88; In 0.02 -0.91 -2.83; Zn -1.07 1.87 2.06; O 3.00 -0.06 0.07; O -2.62 1.55 0.68; O -0.29 -2.00 2.50; O -2.99 -1.58 -0.71; O 1.46 -2.26 -2.17", "imaginary_wavenumber_cm⁻¹": 158}, "end": {"metals_about_the_emptied_site": "InGaZn2"}, "end_over_the_start_eV": {"r²SCAN": -1.47, "HSE06": -1.6, "DD-PBE0": -1.65, "HISS": -1.78, "HSE06, relaxed": -1.61}, "barrier_eV": {"r²SCAN": 0.3, "HSE06": 0.26, "DD-PBE0": 0.26, "HISS": 0.25, "HSE06, relaxed": 0.26}, "barrier's_range_across_methods": {"eV": 0.05, "percent_of_their_mean": 20}, "zero-point_change_eV": 0.0, "rates": {"100 °C": {"prefactor_THz": 9.2, "log10_of_the_rate_per_second": {"r²SCAN": 8.9, "HSE06": 9.4, "DD-PBE0": 9.5, "HISS": 9.6, "HSE06, relaxed": 9.5}, "range_in_decades": 0.7}, "250 °C": {"prefactor_THz": 9.8, "log10_of_the_rate_per_second": {"r²SCAN": 10.1, "HSE06": 10.5, "DD-PBE0": 10.5, "HISS": 10.6, "HSE06, relaxed": 10.5}, "range_in_decades": 0.5}, "400 °C": {"prefactor_THz": 10.0, "log10_of_the_rate_per_second": {"r²SCAN": 10.7, "HSE06": 11.0, "DD-PBE0": 11.1, "HISS": 11.1, "HSE06, relaxed": 11.1}, "range_in_decades": 0.4}}}, {"hop": "the vacancy moves", "saddles_on_the_way": 2, "at_the_highest": "a rearrangement on the way", "film's_change": {"furthest_move": "O by 2.30 Å", "move_over_0.5_Å": "4 O and 2 Zn", "bonds_broken": "3 In–O, 1 Ga–O and 2 Zn–O", "bonds_made": "2 In–O, 1 Ga–O and 3 Zn–O"}, "saddle": {"its_unstable_mode_moves_most": "O", "moving_O's_metals": "Ga at 1.82 Å (4 O), In at 2.10 Å (6 O), In at 2.64 Å (6 O)", "atoms_within_3.5_Å_of_the_moving_O_xyz": "O 0.00 0.00 0.00; Ga 0.10 -1.70 -0.65; In 0.97 0.78 1.69; Zn -1.67 -0.51 1.96; In 1.75 1.47 -1.31; O 2.75 0.88 0.45; O 1.66 -2.45 0.03; O 0.88 2.82 0.38; O 0.08 -1.60 -2.54; O -0.95 1.27 2.59; O -1.42 -2.75 -0.42; O -2.72 1.74 0.27; O -1.04 -2.26 2.14; O 1.23 -0.86 3.01; O 0.72 1.17 -3.15; O 2.80 -0.43 -2.04", "imaginary_wavenumber_cm⁻¹": 132}, "end": {"metals_about_the_emptied_site": "In2GaZn"}, "end_over_the_start_eV": {"r²SCAN": -0.03, "HSE06": -0.1, "DD-PBE0": -0.11, "HISS": -0.12, "HSE06, relaxed": -0.12}, "barrier_eV": {"r²SCAN": 0.61, "HSE06": 0.67, "DD-PBE0": 0.7, "HISS": 0.8, "HSE06, relaxed": 0.65}, "barrier's_range_across_methods": {"eV": 0.19, "percent_of_their_mean": 27}, "zero-point_change_eV": -0.05, "rates": {"100 °C": {"prefactor_THz": 110.0, "log10_of_the_rate_per_second": {"r²SCAN": 5.8, "HSE06": 5.0, "DD-PBE0": 4.5, "HISS": 3.2, "HSE06, relaxed": 5.2}, "range_in_decades": 2.5}, "250 °C": {"prefactor_THz": 92.0, "log10_of_the_rate_per_second": {"r²SCAN": 8.1, "HSE06": 7.5, "DD-PBE0": 7.2, "HISS": 6.3, "HSE06, relaxed": 7.7}, "range_in_decades": 1.8}, "400 °C": {"prefactor_THz": 85.0, "log10_of_the_rate_per_second": {"r²SCAN": 9.3, "HSE06": 8.9, "DD-PBE0": 8.7, "HISS": 7.9, "HSE06, relaxed": 9.1}, "range_in_decades": 1.4}}}], "notes": ["The search also has a saddle that r²SCAN converged from a structure to which HSE06 had carried a higher one."]}, {"charge": "0", "start": {"vacant_O_site_in_the_perfect_film": {"its_metals_(and_how_many_O_each_has)": "Zn at 1.87 Å (4 O), Zn at 1.91 Å (4 O), In at 1.99 Å (5 O)", "Bader_charge_e": -1.25, "electron's_potential_energy_over_the_mean_at_O_eV": 0.3}, "trapped_electrons": {"of_the_highest_filled_level": "In with 4 O has 23% (and gains 0.71 e), Zn with 4 O has 16% (and gains 0.34 e)", "closest_of_those_metals": "In–Zn at 2.80 Å, against 3.52 in the perfect film"}}, "search": "14 relaxations at neighbouring places, 10 NEBs and 11 saddles", "ionising": "It can give electrons to the conduction band. In r²SCAN the lowest such way found has its top 1.48 eV over the start. That is only an upper bound, and has no rate, since the band lies well over its true edge at this k-point. That way is lower than any hop that was found at this charge, so in r²SCAN it would probably ionise first.", "hops": [{"hop": "the vacancy moves", "saddles_on_the_way": 2, "film's_change": {"furthest_move": "O by 3.06 Å", "move_over_0.5_Å": "3 O, 2 Zn and 1 Ga", "bonds_broken": "1 In–O, 3 Ga–O and 2 Zn–O", "bonds_made": "1 In–O, 1 Ga–O and 4 Zn–O"}, "saddle": {"its_unstable_mode_moves_most": "O", "moving_O's_metals": "Ga at 1.90 Å (4 O), Zn at 2.13 Å (4 O), In at 2.35 Å (5 O)", "atoms_within_3.5_Å_of_the_moving_O_xyz": "O 0.00 0.00 0.00; Ga 0.52 1.82 0.18; Zn -1.85 -1.06 -0.07; In 0.77 -1.89 1.16; Zn -1.31 0.52 2.35; O -0.59 2.13 1.64; Ga 0.78 1.05 -2.47; O 0.62 -2.63 -1.06; O 2.61 -1.27 0.25; Ga 2.17 -1.51 -1.56; O -2.02 -0.98 -2.10; O -3.08 0.28 0.71; O 2.18 2.03 1.12; O 1.22 -0.70 -2.91", "imaginary_wavenumber_cm⁻¹": 312}, "end": {"trapped_electrons": {"of_the_highest_filled_level": "Ga with 3 O has 19% (and gains 0.69 e), Ga with 3 O has 14% (and gains 0.52 e)", "closest_of_those_metals": "Ga–Ga at 2.46 Å, against 3.07 in the perfect film"}, "metals_about_the_emptied_site": "Ga2"}, "end_over_the_start_eV": {"r²SCAN": 0.1, "HSE06": 0.1, "DD-PBE0": 0.09, "HISS": 0.04, "HSE06, relaxed": 0.09}, "barrier_eV": {"r²SCAN": 2.25, "HSE06": 2.54, "DD-PBE0": 2.7, "HISS": 3.09, "HSE06, relaxed": 2.53}, "barrier's_range_across_methods": {"eV": 0.84, "percent_of_their_mean": 32}, "zero-point_change_eV": -0.11, "rates": {"100 °C": {"prefactor_THz": 1100.0, "log10_of_the_rate_per_second": {"r²SCAN": -15.4, "HSE06": -19.2, "DD-PBE0": -21.4, "HISS": -26.7, "HSE06, relaxed": -19.2}, "range_in_decades": 11.3}, "250 °C": {"prefactor_THz": 710.0, "log10_of_the_rate_per_second": {"r²SCAN": -6.9, "HSE06": -9.6, "DD-PBE0": -11.2, "HISS": -14.9, "HSE06, relaxed": -9.6}, "range_in_decades": 8.1}, "400 °C": {"prefactor_THz": 580.0, "log10_of_the_rate_per_second": {"r²SCAN": -2.1, "HSE06": -4.2, "DD-PBE0": -5.5, "HISS": -8.4, "HSE06, relaxed": -4.2}, "range_in_decades": 6.3}}}]}], "note_on_the_runs": "A run of rough relaxations has up to four, with the time of all and the steps of the longest.", "run_times": ["rough r²SCAN relaxations of a search, in our DFT code, 8 runs (170 atoms): 140 to 467 s each on 8 vCPUs (AMD EPYC).", "rough r²SCAN bands, with their saddles and descents, in our DFT code, 40 runs (170 atoms): 110 to 1,659 s each on 8 vCPUs (AMD EPYC, Intel Xeon).", "r²SCAN saddle search and single point, in our DFT code, 6 runs (170 atoms): 191 to 512 s each on 8 vCPUs (AMD EPYC, Intel Xeon).", "HSE06 saddle search and single point, in our DFT code, 4 runs (170 atoms): 29 to 77 s each on one H200.", "a rough r²SCAN saddle and its descents, in our DFT code (170 atoms): 749 s on 4 vCPUs (Intel Xeon).", "single points in HSE06, DD-PBE0, HISS, with the search for lower states, in our DFT code (170 atoms): 39 s on one H100.", "HSE06 saddle search and single point, in our DFT code (170 atoms): 28 s on one H100.", "r²SCAN relaxation and single point, in our DFT code, 4 runs (170 atoms): 167 to 231 s each on 8 vCPUs (AMD EPYC).", "single points in HSE06, DD-PBE0, HISS, with the search for lower states, in our DFT code, 7 runs (170 atoms): 36 to 57 s each on one H200.", "HSE06 relaxation and single point, in our DFT code, 4 runs (170 atoms): 22 to 29 s each on one H200.", "the whole cell's rough r²SCAN force constants, by finite differences, in our DFT code, 5 runs (170 atoms): 159 to 197 s each on one H200.", "the whole cell's rough r²SCAN force constants, by finite differences, in our DFT code, 2 runs (170 atoms): 167 to 187 s each on one H100.", "single points in r²SCAN, HSE06, DD-PBE0, HISS, with the search for lower states, in our DFT code, 2 runs (170 atoms): 40 to 98 s each on one H100."]}